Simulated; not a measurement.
{"series": "Wet etching by H₃O⁺ (hydrolysis), with 3 further water molecules: Zn(OH)(H₂O)₂ bound to a chalcogen", "what_changes": "the group that leaves", "about": "These values are gathered from the members' own records, and the series may have further members that aren't given here. A pair of members is compared in the methods that have both. The methods disagree on it if two put it in opposite orders, each by more than any stated margin, and it's otherwise too close to tell if one is within that margin. Signs are counted likewise. A percentage is null where the mean size is within the margin. Agreement between methods doesn't show that they're right.", "quantities": [{"quantity": "the free-energy barrier at 25 °C, in kJ/mol, as the largest rise from the separate reactants, their complex or an intermediate", "methods_and_checks": ["Each cluster is a free molecule, whose name gives the bond that breaks after a dash, or as atoms 1 and 2 of its SMILES, and one step's rate isn't a film's etch rate. The functionals' values are def2-TZVPD single points by PySCF 2.15.1, in SMD water unless another continuum is named, on B3LYP-D4's structures, which a learned potential proposed, and with B3LYP-D4's vibrations. Any CCSD(T) is Psi4 1.11's DLPNO, with MP2's correction to the basis limit and ωB97M-V's solvation. The separate reactants are the cluster alone, and the etchant with its waters, each at 1 mol/L but for water, which is pure. Every method's barrier is along the path whose top is the lowest found by ωB97M-V, though it may start from a minimum beside that path, and every method's highest free energy is on that same path, which needn't be the lowest by the other methods. These calculations missed their check against measurements. ωB97M-V's barriers are 13 kJ/mol (17%) off on average for molecules in water, and order 49 of 53 clearly different pairs rightly, but its differences are about as far off as the measured ones are large. Against films' etch rates it's 27 kJ/mol (30%) off for Si, Ge and their compounds, and 44 (54%) too low for metals' oxides. It orders only 24 of 35 clear pairs of films rightly, and wrongly makes nitride faster than silica in dilute HF, and Ge slower than Si in H₂O₂.", "A metal starts with at most four neighbours here, fewer than it has in many solids, and so may react far more easily than its film. Its levels include its uptake of water, which is taken to be fast, so they aren't like for like with a nonmetal's. It can take up only the case's own few waters, which it shares with any second metal, so it may still have too few.", "Water's own path also runs in such a bath, so a barrier above water's doesn't mean that this etchant slows the step."], "members": [{"member": "Zn(OH)(H₂O)₂–SH", "note": "Hydrolysis.", "ωB97M-V": 55.6, "PBE0-D3(BJ)": 65.5, "r²SCAN-D4": 55.9, "LC-ωPBE-D3(BJ)": 65.0, "ωB97M-V in C-PCM": 57.3}, {"member": "Zn(OH)(H₂O)₂–SeH", "note": "Hydrolysis.", "ωB97M-V": 46.3, "PBE0-D3(BJ)": 54.8, "r²SCAN-D4": 47.7, "LC-ωPBE-D3(BJ)": 51.3, "ωB97M-V in C-PCM": 50.8}, {"member": "Zn(OH)(H₂O)₂–TeH", "note": "Hydrolysis.", "ωB97M-V": 40.4, "PBE0-D3(BJ)": 50.2, "r²SCAN-D4": 43.7, "LC-ωPBE-D3(BJ)": 43.8, "ωB97M-V in C-PCM": 44.4}], "agreement": {"margin": 4.0, "all methods": {"on_each_member's_sign": {"agree": 3, "disagree": 0}, "on_each_pair's_order": {"agree": 2, "disagree": 0, "too_close_to_tell": 1}}, "PBE0-D3(BJ) against ωB97M-V": {"on_each_member's_sign": {"agree": 3, "disagree": 0}, "on_each_pair's_order": {"agree": 3, "disagree": 0}, "mean_difference": 9.4, "mean_absolute_difference_as_percent_of_the_mean_size": 19.8, "mean_absolute_difference_in_changes_between_members_as_percent_of_their_mean_size": 9.2}, "r²SCAN-D4 against ωB97M-V": {"on_each_member's_sign": {"agree": 3, "disagree": 0}, "on_each_pair's_order": {"agree": 2, "disagree": 0, "too_close_to_tell": 1}, "mean_difference": 1.67, "mean_absolute_difference_as_percent_of_the_mean_size": 3.5, "mean_absolute_difference_in_changes_between_members_as_percent_of_their_mean_size": 19.7}, "LC-ωPBE-D3(BJ) against ωB97M-V": {"on_each_member's_sign": {"agree": 3, "disagree": 0}, "on_each_pair's_order": {"agree": 3, "disagree": 0}, "mean_difference": 5.93, "mean_absolute_difference_as_percent_of_the_mean_size": 12.5, "mean_absolute_difference_in_changes_between_members_as_percent_of_their_mean_size": 39.5}, "ωB97M-V in C-PCM against ωB97M-V": {"on_each_member's_sign": {"agree": 3, "disagree": 0}, "on_each_pair's_order": {"agree": 3, "disagree": 0}, "mean_difference": 3.4, "mean_absolute_difference_as_percent_of_the_mean_size": 7.2, "mean_absolute_difference_in_changes_between_members_as_percent_of_their_mean_size": 18.4}}}, {"quantity": "the path's highest free energy above the separate reactants at 25 °C, in kJ/mol", "methods_and_checks": ["Each cluster is a free molecule, whose name gives the bond that breaks after a dash, or as atoms 1 and 2 of its SMILES, and one step's rate isn't a film's etch rate. The functionals' values are def2-TZVPD single points by PySCF 2.15.1, in SMD water unless another continuum is named, on B3LYP-D4's structures, which a learned potential proposed, and with B3LYP-D4's vibrations. Any CCSD(T) is Psi4 1.11's DLPNO, with MP2's correction to the basis limit and ωB97M-V's solvation. The separate reactants are the cluster alone, and the etchant with its waters, each at 1 mol/L but for water, which is pure. Every method's barrier is along the path whose top is the lowest found by ωB97M-V, though it may start from a minimum beside that path, and every method's highest free energy is on that same path, which needn't be the lowest by the other methods. These calculations missed their check against measurements. ωB97M-V's barriers are 13 kJ/mol (17%) off on average for molecules in water, and order 49 of 53 clearly different pairs rightly, but its differences are about as far off as the measured ones are large. Against films' etch rates it's 27 kJ/mol (30%) off for Si, Ge and their compounds, and 44 (54%) too low for metals' oxides. It orders only 24 of 35 clear pairs of films rightly, and wrongly makes nitride faster than silica in dilute HF, and Ge slower than Si in H₂O₂.", "A metal starts with at most four neighbours here, fewer than it has in many solids, and so may react far more easily than its film. Its levels include its uptake of water, which is taken to be fast, so they aren't like for like with a nonmetal's. It can take up only the case's own few waters, which it shares with any second metal, so it may still have too few.", "Water's own path also runs in such a bath, so a barrier above water's doesn't mean that this etchant slows the step."], "members": [{"member": "Zn(OH)(H₂O)₂–SH", "ωB97M-V": 13.1, "PBE0-D3(BJ)": 17.8, "r²SCAN-D4": 11.8, "LC-ωPBE-D3(BJ)": 25.6, "ωB97M-V in C-PCM": 0.4}, {"member": "Zn(OH)(H₂O)₂–SeH", "ωB97M-V": 1.8, "PBE0-D3(BJ)": 8.0, "r²SCAN-D4": 2.4, "LC-ωPBE-D3(BJ)": 13.6, "ωB97M-V in C-PCM": -4.4}, {"member": "Zn(OH)(H₂O)₂–TeH", "ωB97M-V": 0.6, "PBE0-D3(BJ)": 8.0, "r²SCAN-D4": 3.8, "LC-ωPBE-D3(BJ)": 11.3, "ωB97M-V in C-PCM": -2.3}], "agreement": {"margin": 4.0, "all methods": {"on_each_member's_sign": {"agree": 0, "disagree": 1, "too_close_to_tell": 2}, "on_each_pair's_order": {"agree": 1, "disagree": 0, "too_close_to_tell": 2}}, "PBE0-D3(BJ) against ωB97M-V": {"on_each_member's_sign": {"agree": 1, "disagree": 0, "too_close_to_tell": 2}, "on_each_pair's_order": {"agree": 2, "disagree": 0, "too_close_to_tell": 1}, "mean_difference": 6.1, "mean_absolute_difference_as_percent_of_the_mean_size": 118.1, "mean_absolute_difference_in_changes_between_members_as_percent_of_their_mean_size": 21.6}, "r²SCAN-D4 against ωB97M-V": {"on_each_member's_sign": {"agree": 1, "disagree": 0, "too_close_to_tell": 2}, "on_each_pair's_order": {"agree": 2, "disagree": 0, "too_close_to_tell": 1}, "mean_difference": 0.833, "mean_absolute_difference_as_percent_of_the_mean_size": 32.9, "mean_absolute_difference_in_changes_between_members_as_percent_of_their_mean_size": 36.0}, "LC-ωPBE-D3(BJ) against ωB97M-V": {"on_each_member's_sign": {"agree": 1, "disagree": 0, "too_close_to_tell": 2}, "on_each_pair's_order": {"agree": 2, "disagree": 0, "too_close_to_tell": 1}, "mean_difference": 11.7, "mean_absolute_difference_as_percent_of_the_mean_size": 225.8, "mean_absolute_difference_in_changes_between_members_as_percent_of_their_mean_size": 14.4}, "ωB97M-V in C-PCM against ωB97M-V": {"on_each_member's_sign": {"agree": 0, "disagree": 0, "too_close_to_tell": 3}, "on_each_pair's_order": {"agree": 1, "disagree": 0, "too_close_to_tell": 2}, "mean_difference": -7.27, "mean_absolute_difference_as_percent_of_the_mean_size": 140.6, "mean_absolute_difference_in_changes_between_members_as_percent_of_their_mean_size": 78.4}}}]}